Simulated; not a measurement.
{"solid": "Sc7P3", "about": "A crystal that was tested as a rival to conductors in their atomic layer deposition. It may be unstable, or no solid at these temperatures. It was relaxed from a database's structure, with no shaking. No other forms were searched, so this needn't be the lowest or the usual one.", "method": "Plane-wave PAW DFT, with no Hubbard U or spin–orbit coupling. rev-vdW-DF2 made the structures, and the other functionals are single points on those. Each energy had a search for lower electronic states, and is extrapolated to no smearing. optB88-vdW is close kin to rev-vdW-DF2, so their agreement shows little, and RPBE has no dispersion, which leaves layered and molecular crystals strained or unbound. Every functional's thermal terms come from rev-vdW-DF2's harmonic phonons (by phonopy), at a fixed volume, with no electronic, magnetic or configurational entropy. Melting, sublimation and other changes of phase are ignored.", "lab_check": "This sort of solid hasn't been checked against measurements here.", "formation_in_eV_an_atom": {"from": "solid Sc and black phosphorus", "static_energy": {"rev-vdW-DF2": -1.007, "r²SCAN+rVV10": -1.088, "optB88-vdW": -1.014, "RPBE": -0.949}, "agreement_on_that": "The methods agree on the sign, and range over 0.14 eV an atom, or 14% of their mean.", "enthalpy_at_298_K": {"rev-vdW-DF2": -1.006, "r²SCAN+rVV10": -1.088, "optB88-vdW": -1.014, "RPBE": -0.949}, "free_energy_at_200_°C": {"rev-vdW-DF2": -0.998, "r²SCAN+rVV10": -1.079, "optB88-vdW": -1.005, "RPBE": -0.94}, "free_energy_at_300_°C": {"rev-vdW-DF2": -0.996, "r²SCAN+rVV10": -1.077, "optB88-vdW": -1.003, "RPBE": -0.938}, "free_energy_at_400_°C": {"rev-vdW-DF2": -0.994, "r²SCAN+rVV10": -1.075, "optB88-vdW": -1.001, "RPBE": -0.936}}, "in_rev-vdW-DF2": {"space_group": "P6_3mc (186)", "volume_in_Å³_an_atom": 19.39, "shortest_distances_in_Å": {"P–Sc": 2.62, "Sc–Sc": 2.985}, "structure": {"cell": {"a_Å": 8.947, "b_Å": 8.947, "c_Å": 5.592, "alpha": 90.0, "beta": 90.0, "gamma": 120.0}, "fractional_positions": "Sc 0.6667 0.3333 0.0858; Sc 0.3333 0.6667 0.5858; Sc 0.8764 0.1236 0.2684; Sc 0.8764 0.7529 0.2684; Sc 0.2471 0.1236 0.2684; Sc 0.1236 0.8764 0.7684; Sc 0.1236 0.2471 0.7684; Sc 0.7529 0.8764 0.7684; Sc 0.4662 0.5338 0.0257; Sc 0.4662 0.9325 0.0257; Sc 0.0675 0.5338 0.0257; Sc 0.5338 0.4662 0.5257; Sc 0.5338 0.0675 0.5257; Sc 0.9325 0.4662 0.5257; P 0.1915 0.8085 0.3177; P 0.1915 0.3829 0.3177; P 0.6171 0.8085 0.3177; P 0.8085 0.1915 0.8177; P 0.8085 0.6171 0.8177; P 0.3829 0.1915 0.8177"}, "phonons": {"atoms_in_the_supercell": 40, "highest_in_cm⁻¹_with_no_LO–TO_splitting": 356, "zero_point_energy_in_eV_an_atom": 0.038, "entropy_at_298_K_in_J/K_a_mole_of_formula_units": 287.4}}, "moments_in_μB": {"r²SCAN+rVV10": {"largest_on_an_atom": 0.26, "net_a_formula_unit": 1.07}, "RPBE": {"largest_on_an_atom": 0.13, "net_a_formula_unit": 0.6}}, "doubts": ["Only collinear magnetic orders that fit this cell were searched.", "Some of these results are doubtful; see the notes after them."], "notes_on_the_results": {"doubts": ["r²SCAN+rVV10's value counts from a magnetic state of Sc, which has no moment in rev-vdW-DF2."]}, "run_times": ["rev-vdW-DF2 relaxation of a crystal (20 atoms): 19 s on 16 vCPUs (AMD EPYC).", "rev-vdW-DF2 single point, with a search for lower electronic states (20 atoms): 33 s on 16 vCPUs (AMD EPYC).", "r²SCAN+rVV10 single point, with a search for lower electronic states (20 atoms): 196 s on 16 vCPUs (AMD EPYC).", "optB88-vdW single point, with a search for lower electronic states (20 atoms): 36 s on 16 vCPUs (AMD EPYC).", "RPBE single point, with a search for lower electronic states (20 atoms): 58 s on 16 vCPUs (AMD EPYC).", "rev-vdW-DF2 forces for phonopy's finite displacements, in the DFT code (40 atoms): 114 s on 16 vCPUs (AMD EPYC)."]}